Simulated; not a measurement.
{"subject": "The ideal tensile strength of the Σ3 (111)[1-10] symmetric tilt boundary of Ag (fcc)", "series": ["Tensile strength of grain boundaries in Ag (fcc): symmetric tilt about [1-10]", "Tensile strength of grain boundaries in Ag (fcc): symmetric tilt about [11-2]", "Tensile strength of grain boundaries in Ag (fcc): twist on (111)", "Tensile strength of grain boundaries in Ag (fcc): the misorientation of the (111) twin, on other planes through [1-10]", "Tensile strength of the Σ3 (111)[1-10] symmetric tilt boundary in fcc crystals"], "method": "Plane-wave PAW DFT in VASP 6.6.1 (our patched build, which its runs name), at 0 K, without vibrations or spin–orbit coupling. A periodic bicrystal is stretched along its boundaries' normal, with its width held at the bulk's and no shear strain, and its atoms are relaxed at each step. The strength is the highest normal stress on that path. r²SCAN, PBEsol and RPBE each have a path of their own, on their own lattice and with their own random shaking. The cell is too small for a crack or a dislocation to start locally, so this is an ideal strength, far above a real one. The cell has 12 sites, is 2.9 Å across at its narrowest, and has two equivalent boundaries about 14 Å apart. Their starting form was proposed by a search on potentials, relaxed by DFT in our DFT code, and scaled to VASP's lattice. Strains count from that clean cell's height. The steps are of 3% strain, until the stress has fallen by a fifth, or for three steps after its highest. A bicrystal goes on past such a fall while it has slid more than it has opened, and for up to six steps after its highest while its stress is rising again. Two more, of 1.5% and 0.75%, then start from the highest point so far, and from any earlier peak that it fell a fifth from. Each step's start is shaken by 0.02 Å, and relaxed without symmetry, by an optimiser of ours, to 0.008 eV/Å, or until its stress is 30% under the highest. So a stress that is marked as not fully relaxed shows only where we stopped, and might have fallen to nothing. No test for saddles follows, and the highest point usually lies slightly past an instability. The perfect crystal is stretched along the same direction, but unshaken and in its smallest cell, so no slip or longer wave can lower its strength. The datasets are Ag, the cutoff is 450 eV, and the Gaussian smearing is 0.15 eV. The bicrystal's mesh is 11×11×1. Stresses are corrected for the basis's own (Pulay) stress, which was found from the bulk's energies, and is +0.0 GPa in r²SCAN. The k-points that are listed for the lattice's runs are counted before the crystal's symmetry reduced them. The paths have no spin.", "known_errors": "In our tests, other shaking and a finer k-mesh changed 15 strengths of six boundaries by a median 2%, but one by over 10% (Cu with Bi), and moved Cu's stresses before the peak by up to 9% of its strength, and Al's by about 5%. Merely rerunning an Ir boundary that rearranges changed its strength by up to 12%. Doubling the cell's narrow side lowered the strength of Mo's Σ5 (310) by 11%, and made the Σ3 (111) of Mo and W give way sooner too, but didn't change that of NiAl's Σ5 (310). A second code, our DFT code, with the unstretched cell's height and shear relaxed, gave seven r²SCAN strengths from 5% lower to 0.5% higher. ", "lab_check": "Ideal strengths of grain boundaries have no lab check, as real ones fail from flaws at far lower stresses.", "the_perfect_crystal": {"strain_percent_and_stress_GPa": {"r²SCAN": [[0.0, -0.1], [3.0, 4.0], [6.0, 7.3], [9.0, 9.8], [12.0, 11.4], [15.0, 12.4], [18.0, 12.9], [21.0, 13.0], [21.75, 13.0], [22.5, 13.0], [24.0, 12.8], [27.0, 12.1], [30.0, 11.0]], "PBEsol": [[0.0, 0.0], [3.0, 4.8], [6.0, 8.6], [9.0, 11.4], [12.0, 13.4], [15.0, 14.6], [18.0, 15.2], [21.0, 15.4], [21.75, 15.3], [22.5, 15.3], [24.0, 15.2], [27.0, 14.6], [30.0, 13.4]], "RPBE": [[0.0, -0.1], [3.0, 3.0], [6.0, 5.4], [9.0, 7.1], [12.0, 8.3], [15.0, 9.0], [18.0, 9.3], [19.5, 9.3], [20.25, 9.2], [21.0, 9.2], [24.0, 8.8], [27.0, 8.0]]}, "strength_GPa": {"r²SCAN": 13.0, "PBEsol": 15.4, "RPBE": 9.3}, "r²SCAN_at_the_highest_stress": {"mean_sideways_stress_GPa": 6.6, "shear_stress_on_the_plane_GPa": 0.1}}, "the_boundary": {"strain_percent_and_stress_GPa": {"r²SCAN": [[0.0], [3.0], [6.0], [9.0, 9.4], [12.0, 11.4], [15.0, 12.7], [18.0, 13.1], [18.75, 9.1, "not fully relaxed"], [19.5, 8.2, "not fully relaxed"], [21.0, 13.1], [24.0, 8.9, "not fully relaxed"]], "PBEsol": [[0.0], [3.0], [6.0], [9.0, 11.0], [12.0, 13.3], [15.0, 14.8], [18.0, 15.5], [18.75, 10.1, "not fully relaxed"], [19.5, 10.3, "not fully relaxed"], [21.0, 9.8, "not fully relaxed"]], "RPBE": [[0.0], [3.0], [6.0], [9.0, 6.9], [12.0, 8.4], [15.0, 9.2], [18.0, 9.3], [18.75, 9.3], [19.5, 9.3], [21.0, 9.2], [24.0, 6.0, "not fully relaxed"]]}, "strength_GPa": {"r²SCAN": 13.1, "PBEsol": 15.5, "RPBE": 9.3}, "r²SCAN_at_the_highest_stress": {"mean_sideways_stress_GPa": 6.2, "shear_stress_on_the_plane_GPa": 0.0}, "r²SCAN_structures": {"most_stretched_bond": {"atoms": "Ag–Ag", "length_A": {"at_0_percent": 2.9, "at_the_highest_stress": 3.3}, "its_nearer_atom_from_a_boundary_A": 0.0}, "roomiest_hole": {"at_0_percent": {"radius_to_the_nearest_nucleus_A": 2.0, "that_atom's_first_distance_from_a_boundary_A": 2}, "at_the_highest_stress": {"radius_to_the_nearest_nucleus_A": 2.2, "that_atom's_first_distance_from_a_boundary_A": 2}, "at_24_percent_not_fully_relaxed": {"radius_to_the_nearest_nucleus_A": 2.9, "that_atom's_first_distance_from_a_boundary_A": 5}}, "largest_sideways_slip_between_neighbours_A": {"at_the_highest_stress": 0.0, "at_24_percent_not_fully_relaxed": 0.2}}}, "result": {"strength_GPa": {"r²SCAN": 13.1, "PBEsol": 15.5, "RPBE": 9.3}, "change_from_the_perfect_crystal_percent": {"r²SCAN": 0.6, "PBEsol": 1.3, "RPBE": 0.5}, "agreement": "The methods span 40% of the highest strength. In r²SCAN, PBEsol and RPBE it's within 10% of the perfect crystal, which is too close to tell."}, "structure": {"about": "The bicrystal at its highest stress, relaxed in r²SCAN, in Cartesian Å. Its boundaries began near 0.5 and 0.0 of its height.", "cell": [[2.903, 0.0, 0.0], [1.452, 2.514, 0.0], [0.0, 0.0, 33.586]], "atoms": ["Ag 2.17 1.25 -0.04", "Ag 0.71 0.40 2.79", "Ag 3.61 2.09 5.62", "Ag 2.17 1.25 8.41", "Ag 0.73 0.40 11.19", "Ag 3.62 2.09 13.98", "Ag 2.17 1.26 16.77", "Ag 3.64 2.10 19.57", "Ag 0.73 0.43 22.38", "Ag 2.19 1.25 25.19", "Ag 3.64 2.08 27.97", "Ag 0.72 0.42 30.75"]}, "run_times": ["r²SCAN stresses of the perfect crystal, for its lattice, in VASP (1 atoms): 77 s on 16 vCPUs (AMD EPYC).", "PBEsol stresses of the perfect crystal, for its lattice, in VASP (1 atoms): 43 s on 16 vCPUs (Intel Xeon).", "RPBE stresses of the perfect crystal, for its lattice, in VASP (1 atoms): 37 s on 16 vCPUs (AMD EPYC).", "r²SCAN relaxation in VASP, 24 runs (1 to 12 atoms): 88 to 1,865 s each on 16 vCPUs (AMD EPYC).", "PBEsol relaxation in VASP, 23 runs (1 to 12 atoms): 25 to 569 s each on 16 vCPUs (AMD EPYC, Intel Xeon).", "RPBE relaxation in VASP, 23 runs (1 to 12 atoms): 36 to 509 s each on 16 vCPUs (AMD EPYC, Intel Xeon)."]}